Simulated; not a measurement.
{"formula": "GdO(IO3)", "space_group": "Pca2_1", "property": "magnetic ground state among collinear orders", "method": {"name": "r²SCAN+rVV10", "program": "dft", "known_error": "On compounds whose moments are Gd's in our tests, it told rightly whether a magnet has a net moment or is an antiferromagnet in 74 of 88, and gave a net moment to 14 of the 68 antiferromagnets. Its competing phases and elements may have used any of our builds. Put on one zero, their energies agreed within 0.13 meV per atom in nine of ten, but about one magnetic run in fifty ended in another state."}, "notes": ["The moments are spins alone, and a site's is that within a sphere whose radius is about 0.4 of its atom's shortest bond.", "The values with spin–orbit coupling rest on a further run, with no atom moved and the spins started along c. All the others leave it out.", "The gap in r²SCAN+rVV10 is typically 20 to 30% too narrow, by our tests."], "caution": "Some of these results are doubtful; see the notes after them.", "values": {"magnetic_order": "antiferromagnetic", "kind_of_order_is_decided_in_this_method": true, "net_moment_μB_per_formula_unit": 0.0, "site_moments_μB": {"Gd": [6.84, -6.84]}, "with_spin_orbit": {"sizes_of_spin_moments_μB": {"Gd": 6.81}}, "without_it_on_the_same_k_points": {"sizes_of_spin_moments_μB": {"Gd": 6.84}}, "list_of_orders": [{"order": "the ground state's order (spins opposed in all of the Gd–Gd pairs at 3.59 Å, all at 6.56 Å and all at 9.07 Å)", "energy_meV_per_magnetic_atom": -4.5}, {"order": "spins opposed in all of the Gd–Gd pairs at 3.59 Å, all at 6.56 Å and none at 9.07 Å", "energy_meV_per_magnetic_atom": -4.5}, {"order": "spins opposed in 3/4 of the Gd–Gd pairs at 3.59 Å, half at 6.56 Å and half at 9.07 Å", "energy_meV_per_magnetic_atom": -3.6}, {"order": "spins opposed in half of the Gd–Gd pairs at 3.59 Å, all at 6.56 Å and all at 9.07 Å", "energy_meV_per_magnetic_atom": -2.8}, {"order": "parallel spins", "energy_meV_per_magnetic_atom": 0}]}, "structure": {"cell": {"a": 5.605, "b": 10.886, "c": 5.583}, "sites": [["Gd", "4a", 0.01, 0.1035, 0], ["I", "4a", 0.0042, 0.3625, 0.4934], ["O", "4a", 0.1357, 0.2202, 0.382], ["O", "4a", 0.1442, 0.7183, 0.2445], ["O", "4a", 0.244, 0.9907, 0.7498], ["O", "4a", 0.2524, 0.4365, 0.1579]], "relaxed_in": "r²SCAN+rVV10", "starting_structure": "a guess, made by putting other elements into another crystal's structure, and relaxing or resizing it with learned potentials"}, "ground_state": {"method": "r²SCAN+rVV10", "program": "dft", "energy_above_hull_meV_per_atom": 0}, "notes_on_the_results": {"notes": ["By their coarse meshes of k-points, the list's energies can be several meV off.", "Spins are opposed in all of the Gd–Gd pairs at 3.59 Å and in none at 3.88 Å. The spins form alternating (010) layers, 2.2 to 8.6 Å apart.", "This is the lowest state found from 14 collinear starts. The list's distances and energies, per Gd, are from rougher runs with fewer k-points, on the structure relaxed from parallel spins. With the two compared states relaxed and with the full k-points, this state lies 4.5 meV per Gd below parallel spins. The list leaves out further states, from −2.8 up."]}}